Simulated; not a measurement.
{"property": "ideal tensile strength", "host": "RuSi", "host_structure": "B2", "load": "tension along [1 1 1]", "series": ["Ideal strengths of B2 RuSi", "The ideal strength of B2 crystals in tension along [1 1 1]"], "definition": "The crystal is stretched along [1 1 1], which is z, with its atoms and the other five stresses relaxed. The x axis is along [1 -1 0]. The ideal strength is the first peak of the true stress against the engineering strain, along a path that keeps the cell's periodicity and the symmetry that the load leaves. It is an upper bound for a crystal with no defects, and real ones usually fail far below it.", "method": "r²SCAN, PBEsol and RPBE each relaxed the crystal and followed its own path, in VASP 6.6.1 (a patched build), in a cell of 2 atoms with 6,750 k-points and Methfessel–Paxton smearing of 0.2 eV. All values are from plane waves to 600 eV and the PAW datasets Ru_sv_GW and Si. Stresses were corrected for the basis's Pulay stress. An optimiser of ours relaxed whatever the load's symmetry leaves free, until what was left should change the stress by about 1% or 0.02 GPa, though a point, even the peak, can be some 6% high where the crystal is about to give way. The highest point was then nudged, within that symmetry, and relaxed again more tightly. A fall of under 2% or 0.12 GPa isn't counted as a peak. The peak is the highest calculated point, so its strain can be off by half a step, and its stress can be about 2% low. The runs had no spin, and at the highest stress a start from parallel moments found no lower state. r²SCAN's path was tested near its highest stress, and further back if it was unstable there. The test took the phonons by finite displacements (Phonopy), at the 16 wavevectors of a supercell of 32 atoms with 200 k-points, and long waves in every direction from the elastic constants under that stress. It misses instabilities at other wavevectors, and any that has healed by that strain. Wavevectors are in the conventional cell's reciprocal vectors. A long wave's stiffness isn't given where a phonon at Γ is imaginary. There is no spin–orbit coupling, zero-point motion or temperature.", "known_errors": "On the cases calculated so far, the main method missed its check against published measurements, most of them taken from abstracts or at second hand: the limit in tension should be at least the strength of the best whiskers, nanowires and sheets, and was 2.4 times that at the median of 31 axes. But it was over 10% below in 5, mostly fcc metals along [1 1 0], whose measurements are themselves doubtful. Over all, the order was right in 84% of the pairs whose measurements differ by over 30%. In a sample of cases, a finer k-mesh with less smearing moved most peaks by under 1%, but several metals' by up to 7%. Where a curve pauses, the mesh can also decide whether that pause counts as the first peak, and so change the value severalfold. Single points in a second code, our DFT code, on the same structures gave most peak stresses within 2%, and all over 1 GPa within 6%. A metal's first slope is less certain than its peak. ", "peak_stress_GPa": {"r2SCAN": 21.4, "PBEsol": 22.0, "RPBE": 18.5}, "agreement": "The methods span 3.5 GPa, or 17% of their mean size.", "strain_at_the_peak_percent": {"r2SCAN": 22.5, "PBEsol": 27.5, "RPBE": 27.5}, "how_the_path_ends": {"r2SCAN, PBEsol and RPBE": "The stress passes through a smooth peak."}, "earlier_instability": "In r²SCAN the path becomes unstable at about 7.7% strain and 14.1 GPa, which is 66% of its highest stress, by a soft phonon at Γ. Beyond that the crystal would leave this path. It may fail there, or turn into a less symmetric form that carries more, which wasn't followed.", "peak_stress_over_modulus_under_this_load_r2SCAN": 0.103, "unstrained_crystal": {"space_group": "Pm-3m (221)", "conventional_cell_to_which_the_indices_refer": {"r2SCAN": {"a_ang": 2.913}, "PBEsol": {"a_ang": 2.911}, "RPBE": {"a_ang": 2.948}}, "modulus_under_this_load_from_the_elastic_constants_r2SCAN_GPa": 207, "the_same_from_a_parabola_through_the_path's_first_three_points_r2SCAN_GPa": 201, "structure_r2SCAN": {"cell_ang": [[2.06, 1.189, 1.682], [-2.06, 1.189, 1.682], [0.0, -2.379, 1.682]], "atoms_ang": ["Ru 0.000 0.000 0.000", "Si 0.000 0.000 2.523"]}}, "path_r2SCAN": {"columns": ["strain_percent", "stress_GPa", "energy_meV_per_atom", "volume_change_percent", "strain_along_x_percent", "strain_along_y_percent", "the_Ru–Si_bond_that_stretches_most_ang"], "rows": ["0.0 | 0.0 | 0.0 | 0.0 | 0.0 | 0.0 | 2.523", "1.0 | 2.04 | 0.8 | 0.3 | -0.4 | -0.4 | 2.548", "2.5 | 5.24 | 4.9 | 0.8 | -0.8 | -0.8 | 2.586", "5.0 | 10.0 | 19.3 | 1.7 | -1.6 | -1.6 | 2.649", "7.5 | 13.9 | 41.6 | 2.7 | -2.2 | -2.2 | 2.712", "10.0 | 16.9 | 69.9 | 3.8 | -2.9 | -2.9 | 2.775", "12.5 | 19.0 | 102.6 | 4.9 | -3.4 | -3.4 | 2.838", "15.0 | 20.3 | 137.7 | 6.0 | -4.0 | -4.0 | 2.901", "17.5 | 20.9 | 174.1 | 7.0 | -4.6 | -4.6 | 2.964", "20.0 | 21.3 | 211.0 | 8.0 | -5.1 | -5.1 | 3.027", "22.5 | 21.4 | 247.8 | 9.0 | -5.7 | -5.7 | 3.091", "25.0 | 21.3 | 284.3 | 10.0 | -6.2 | -6.2 | 3.154", "27.5 | 21.2 | 320.1 | 10.9 | -6.7 | -6.7 | 3.217", "30.0 | 21.0 | 355.3 | 11.9 | -7.2 | -7.2 | 3.28", "32.5 | 20.7 | 389.6 | 12.8 | -7.7 | -7.7 | 3.343"]}, "tests_of_stability_r2SCAN": {"columns": ["strain_percent", "lowest_phonon", "stiffness_of_the_softest_long_wave_GPa"], "rows": ["5.0 | 2.92 THz at q = (0, 0.5, 0.5) | 78.8", "7.5 | 0.76 THz at Γ | 71.7", "10.0 | 2.66i THz at Γ | –", "17.5 | 4.24i THz at Γ | –"]}, "path_PBEsol_strain_percent_and_stress_GPa": "0.0 -0.03; 1.0 2.09; 2.5 5.31; 5.0 10.0; 7.5 13.9; 10.0 16.8; 12.5 19.0; 15.0 20.3; 17.5 21.1; 20.0 21.6; 22.5 21.8; 25.0 21.9; 27.5 22.0; 30.0 21.9; 32.5 21.8; 35.0 21.7; 37.5 21.6; 40.0 21.5", "path_RPBE_strain_percent_and_stress_GPa": "0.0 0.01; 1.0 1.78; 2.5 4.42; 5.0 8.34; 7.5 11.6; 10.0 14.0; 12.5 15.8; 15.0 16.9; 17.5 17.6; 20.0 18.0; 22.5 18.2; 25.0 18.4; 27.5 18.5; 30.0 18.5; 32.5 18.5; 35.0 18.4; 37.5 18.4; 40.0 18.3; 42.5 18.1; 45.0 17.7", "at_the_highest_stress_r2SCAN": {"space_group": "R-3m (166)", "stresses_xx_yy_zz_yz_xz_xy_GPa_tension_positive": [0.02, 0.02, 21.4, 0.0, 0.0, 0.0], "bonds_in_the_cell_with_their_lengths_unstrained_and_here_ang": ["2 Ru–Si: 2.52 to 3.09", "3 Ru–Ru: 2.91 to 3.05", "3 Si–Si: 2.91 to 3.05", "6 Ru–Si: 2.52 to 2.47"], "structure": {"cell_ang": [[1.943, 1.122, 2.06], [-1.943, 1.122, 2.06], [0.0, -2.244, 2.06]], "atoms_ang": ["Ru 0.000 0.000 0.000", "Si 0.000 0.000 3.091"]}}, "run_times": ["r²SCAN relaxation of the crystal, in VASP (2 atoms): 210 s on 16 vCPUs (AMD EPYC).", "r²SCAN relaxations along the path, in VASP (2 atoms): 787 s on 16 vCPUs (AMD EPYC).", "r²SCAN single point at the peak, and a trial of moments, in VASP (2 atoms): 131 s on 16 vCPUs (AMD EPYC).", "r²SCAN phonons and stiffness of the unstrained crystal, in VASP (32 atoms): 1,200 s on 32 vCPUs (AMD EPYC).", "r²SCAN phonons and stiffness of the strained crystal, in VASP, 4 runs (32 atoms): 2,028 to 3,674 s each on 32 vCPUs (AMD EPYC, Intel Xeon).", "PBEsol relaxation of the crystal, in VASP (2 atoms): 18 s on 16 vCPUs (AMD EPYC).", "PBEsol relaxations along the path, in VASP (2 atoms): 285 s on 16 vCPUs (AMD EPYC).", "RPBE relaxation of the crystal, in VASP (2 atoms): 32 s on 16 vCPUs (AMD EPYC).", "RPBE relaxations along the path, in VASP (2 atoms): 510 s on 16 vCPUs (AMD EPYC)."]}